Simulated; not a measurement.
{"material": "Fm-3m TiC(100) on F-43m BN(110)", "family": "metals on semiconductors and insulators", "design": {"substrate": "BN F-43m", "film": "TiC", "fit": 1}, "method": "One abrupt interface between two stoichiometric slabs in vacuum, at 0 K, with the film strained to the substrate. Indices are on the axes of each space group's standard setting. Each crystal was relaxed beforehand in r²SCAN+rVV10 in VASP. The learned potential PET-MAD ranked its faces and endings, and with D3 chose the arrangement, and but for magnetic metals and some other magnets set the film's thinning and inner displacements and each slab's far face, which DFT holds as they are. r²SCAN+rVV10 in our DFT code (PAW, 480 eV, dipole correction) relaxed up to 6 Å on each side of the interface, and the same atoms of each slab alone, for up to three pairs of endings. The values are those of the pair with the highest work of separation less the cost of its two cuts, which is the potential's less what the bare slabs gain in DFT. Band edges are those of the unstrained bulk crystals in HSE06, plus any spin–orbit shift from r²SCAN in VASP, lined up by the atoms' potentials in each slab's middle, and followed to the interface along any field there.", "check_against_measurements": {"summary": "The barriers were compared with published measurements on 249 pairs, whatever face was measured and with a pair's two barriers related by its measured gap, and were 0.45 eV off for electrons and 0.53 for holes (root mean square), with the largest misses on wide gaps. Their differences between two substrates under one metal beat predicting none, though for electrons only narrowly without the gaps of over 5 eV, but those between two metals on one substrate didn't: they were 0.44 eV off against 0.38, though 70% of those measured at 0.2 eV or more had the right sign. The works were compared with those of 62 pairs, mostly from liquid drops on ceramics or glass and then raised by 28% (the median by which the solid metals' calculated surface energies exceed their liquids' measured surface tensions), and were 0.76 J/m² too high on average, most of all on nitrides, SiC and diamond, and their differences were worse than predicting none (1.04 against 0.54 J/m²). The dipole is unchecked. Where two metals' barriers were calculated to differ by 0.65 eV or more, the measured difference was typically a third of that, so a ranking of metals is the calculation's, and may not hold in real contacts. The 25 electron barriers that were calculated at 0.6 eV or less, with 1.5 eV or more for holes, were 0.5 eV too low on average. About a fifth of the library was added after this comparison: most of its magnets, ordered alloys and semimetals, every crystal of over 24 atoms, and those with Pr, Nd or a noble gas. Eleven electron barriers with those metals, seven of them Cr's, were then 0.77 eV off, or 0.43 without Cr on BN, which was 2.2 eV too low. Three more were stopped unfinished.", "properties": {"electron barrier": {"bar": "missed, with an error in a change of substrate of 0.63 eV, against a bar of 0.40 and 1.31 for predicting no change", "least_change_taken_as_resolved": "0.65 eV"}, "hole barrier": {"bar": "missed, with an error in a change of substrate of 0.80 eV, against a bar of 0.40 and 1.71 for predicting no change", "least_change_taken_as_resolved": "0.8 eV"}}, "failed": {"a barrier's change between two metals on one substrate": "an error of 0.44 eV, against a bar of 0.40 and 0.38 for predicting no change", "work of separation": "an error in a change of 1.04 J/m², against a bar of 0.45 and 0.54 for predicting no change"}}, "warnings": ["Nothing tests how far the two crystals would react in time, or whether this interface could be grown. Other faces, endings or oxygen contents can give very different values."], "caution": "Some of these results are doubtful; see the notes after them.", "substrate": {"formula": "BN", "space_group": "F-43m", "lattice_lengths_A": [3.611, 3.611, 3.611], "face": "(110)", "cells_in_the_ending": 1, "outer_planes_before_relaxing": "BN, BN at 1.3 Å, BN at 2.6 Å", "on_the_relaxed_bare_face": "each element's outermost atom lies at a depth of 0.0 Å for N and 0.2 Å for B", "hse06_gap_eV": 5.79, "r2scan_rvv10_gap_without_spin_orbit_coupling_eV": 4.96, "spin_orbit_coupling_included": false, "bare_ionisation_energy_eV": 7.97, "bare_electron_affinity_eV": 2.18}, "film": {"formula": "TiC", "space_group": "Fm-3m", "lattice_lengths_A": [4.326, 4.326, 4.326], "face": "(100)", "cells_in_the_ending": 1, "outer_planes_before_relaxing": "TiC, TiC at 2.2 Å", "on_the_relaxed_bare_face": "each element's outermost atom lies at a depth of 0.0 Å for C and 0.1 Å for Ti", "note": "The lattice lengths are the unstrained crystal's, and the bare levels the strained film's.", "bare_work_function_eV": 4.53}, "fit": "6 cells of TiC(100) on 6 of BN(110), with [011] along [1-1-1], in 55.3 Å² and 204 atoms; the film is strained by +2.2% and −3.6% in the plane and +0.5% along its normal", "values": {"electron_barrier_eV": 2.28, "hole_barrier_eV": 3.51, "work_of_separation_J_per_m2": 0.45, "shortest_distance_across_A": 3.03, "interface_dipole_eV": 0.07}, "standard_errors": {}, "definitions": {"electron_barrier_eV": "The substrate's conduction edge less the Fermi level.", "hole_barrier_eV": "The Fermi level less the substrate's valence edge.", "work_of_separation_J_per_m2": "The energy to part the interface into two relaxed slabs, with the film still strained.", "shortest_distance_across_A": "The shortest distance between an atom of the substrate and one of the film.", "interface_dipole_eV": "How far joining raises the film's levels against the substrate's, from where a common vacuum level puts them."}, "search": ["the learned potential PET-MAD, with D3's dispersion, relaxed 32 placings, and has a work of separation of 0.64 J/m² for this one", "BN ends, before relaxing and in one cell of its face, in BN, BN at 1.3 Å, BN at 2.6 Å", "TiC ends, before relaxing and in one cell of its face, in TiC, TiC at 2.2 Å"], "other_endings": [], "bonding": "shortest distance across 3.03 Å (C–N, the film's atom first); contacts within 1.17 times their covalent radii and 0.7 Å of both atoms' shortest: none", "structure": {"cell_A": [[5.106, 3.611, 0.0], [-5.106, 7.221, 0.0], [0.0, 0.0, 40.32]], "symbols": "B N B N B N B N B N B N B N B N B N B N B N B N B N B N B N B N B N B N B N B N B N B N B N B N B N B N B N B N B N B N B N B N B N B N B N B N B N B N B N B N B N B N B N B N B N B N B N B N B N B N B N B N B N B N B N B N B N B N B N B N B N B N B N B N B N B N Ti C Ti C Ti C Ti C Ti C Ti C Ti C Ti C Ti C Ti C Ti C Ti C Ti C Ti C Ti C Ti C Ti C Ti C Ti C Ti C Ti C Ti C Ti C Ti C Ti C Ti C Ti C Ti C Ti C Ti C Ti C Ti C Ti C Ti C Ti C Ti C", "substrate_atoms": 132, "positions_from_the_learned_potential_A": [[-2.55, 7.03, 7.21], [-1.28, 6.38, 6.99], [-1.28, 5.41, 8.22], [-2.55, 4.53, 8.24], [2.55, 7.22, 9.56], [-1.28, 6.32, 9.54], [-1.28, 5.42, 10.81], [-2.55, 4.51, 10.81], [-2.55, 7.22, 12.09], [-1.28, 6.32, 12.09], [-1.28, 5.42, 13.36], [-2.55, 4.51, 13.36], [-2.55, 3.61, 14.64], [-1.28, 6.32, 14.64], [-1.28, 5.42, 15.92], [-2.55, 4.51, 15.92], [2.55, 7.22, 17.16], [-1.28, 6.32, 17.19], [-1.28, 5.42, 18.48], [-2.55, 4.54, 18.49], [2.56, 7.05, 19.51], [-1.28, 6.35, 19.76], [2.55, 3.42, 7.21], [3.83, 2.76, 6.99], [-1.28, 9.02, 8.22], [-2.55, 8.14, 8.24], [-2.55, 7.22, 9.56], [-1.28, 9.93, 9.54], [-1.28, 9.03, 10.81], [-2.55, 8.12, 10.81], [2.55, 3.61, 12.09], [-1.28, 9.93, 12.09], [-1.28, 9.03, 13.36], [-2.55, 8.12, 13.36], [-2.55, 7.22, 14.64], [3.83, 2.71, 14.64], [-1.28, 9.03, 15.92], [-2.55, 8.12, 15.92], [-2.55, 7.22, 17.16], [3.83, 2.71, 17.19], [-1.27, 9.03, 18.49], [-2.55, 8.15, 18.5], [-2.55, 7.03, 19.51], [3.84, 2.78, 19.75], [-0.0, 3.42, 7.21], [1.28, 2.76, 6.99], [1.28, 1.8, 8.22], [-0.0, 0.92, 8.24], [0.0, 10.83, 9.56], [1.28, 2.71, 9.54], [1.28, 1.81, 10.81], [0.0, 0.9, 10.81], [-0.0, 3.61, 12.09], [1.28, 2.71, 12.09], [1.28, 1.81, 13.36], [0.0, 0.9, 13.36], [5.11, 3.61, 14.64], [1.28, 2.71, 14.64], [1.28, 1.81, 15.92], [0.0, 0.9, 15.92], [0.0, 10.83, 17.16], [1.28, 2.71, 17.2], [1.28, 1.81, 18.49], [-0.0, 0.93, 18.49], [0.0, 10.68, 19.5], [1.27, 2.78, 19.75], [-0.0, 7.03, 7.21], [1.28, 6.38, 6.99], [1.28, 5.41, 8.22], [-0.0, 4.53, 8.24], [0.0, 3.61, 9.56], [1.28, 6.32, 9.54], [1.28, 5.42, 10.81], [0.0, 4.51, 10.81], [-0.0, 7.22, 12.09], [1.28, 6.32, 12.09], [1.28, 5.42, 13.36], [0.0, 4.51, 13.36], [0.0, 3.61, 14.64], [1.28, 6.32, 14.64], [1.28, 5.42, 15.92], [-0.0, 4.51, 15.92], [0.0, 3.61, 17.16], [1.28, 6.32, 17.2], [1.28, 5.42, 18.5], [0.0, 4.54, 18.5], [-0.01, 3.43, 19.5], [1.28, 6.41, 19.74], [-0.0, 10.64, 7.21], [-3.83, 6.38, 6.99], [1.28, 9.02, 8.22], [-0.0, 8.14, 8.24], [0.0, 7.22, 9.56], [-3.83, 6.32, 9.54], [1.28, 9.03, 10.81], [0.0, 8.12, 10.81], [-0.0, 10.83, 12.09], [-3.83, 6.32, 12.09], [1.28, 9.03, 13.36], [-0.0, 8.12, 13.36], [0.0, 7.22, 14.64], [-3.83, 6.32, 14.64], [1.28, 9.03, 15.92], [-0.0, 8.12, 15.92], [-0.0, 7.22, 17.17], [-3.83, 6.32, 17.19], [1.27, 9.03, 18.49], [-0.01, 8.15, 18.5], [-0.0, 7.05, 19.54], [-3.84, 6.39, 19.7], [2.55, 7.03, 7.21], [-1.28, 2.76, 6.99], [3.83, 5.41, 8.22], [2.55, 4.53, 8.24], [2.55, 3.61, 9.56], [-1.28, 2.71, 9.54], [3.83, 5.42, 10.81], [2.55, 4.51, 10.81], [2.55, 7.22, 12.09], [-1.28, 2.71, 12.09], [3.83, 5.42, 13.36], [2.55, 4.51, 13.36], [2.55, 3.61, 14.64], [-1.28, 2.71, 14.64], [3.83, 5.42, 15.92], [2.55, 4.51, 15.92], [2.55, 3.61, 17.17], [-1.28, 2.71, 17.18], [3.83, 5.42, 18.48], [2.55, 4.53, 18.5], [2.55, 3.43, 19.53], [-1.28, 2.75, 19.7], [0.07, 0.98, 33.22], [3.05, 4.9, 33.33], [3.05, 4.9, 31.13], [0.07, 0.98, 31.14], [0.07, 0.98, 28.98], [3.05, 4.89, 28.98], [3.05, 4.9, 26.82], [0.07, 0.98, 26.81], [0.06, 0.98, 24.65], [3.05, 4.9, 24.64], [3.06, 4.91, 22.57], [0.07, 0.97, 22.47], [-3.33, 5.8, 33.22], [-0.36, 9.71, 33.33], [-0.36, 9.71, 31.13], [-3.33, 5.8, 31.14], [-3.33, 5.8, 28.98], [-0.35, 9.71, 28.98], [-0.36, 9.71, 26.81], [-3.33, 5.8, 26.81], [-3.34, 5.79, 24.66], [-0.36, 9.71, 24.63], [-0.37, 9.7, 22.48], [-3.32, 5.79, 22.53], [-1.63, 3.39, 33.22], [1.35, 7.3, 33.33], [1.35, 7.3, 31.13], [-1.63, 3.39, 31.14], [-1.63, 3.39, 28.98], [1.35, 7.3, 28.98], [1.35, 7.3, 26.81], [-1.63, 3.39, 26.81], [-1.63, 3.4, 24.66], [1.34, 7.3, 24.63], [1.35, 7.3, 22.54], [-1.64, 3.41, 22.52], [2.62, 2.79, 33.22], [0.5, 3.09, 33.33], [0.49, 3.09, 31.13], [2.62, 2.79, 31.14], [2.62, 2.79, 28.98], [0.5, 3.09, 28.98], [0.5, 3.09, 26.81], [2.62, 2.79, 26.82], [2.63, 2.79, 24.66], [0.49, 3.09, 24.64], [0.52, 3.09, 22.52], [2.62, 2.8, 22.54], [-0.78, 7.6, 33.22], [-2.91, 7.9, 33.33], [-2.91, 7.9, 31.13], [-0.78, 7.6, 31.14], [-0.78, 7.6, 28.98], [-2.91, 7.9, 28.98], [-2.91, 7.91, 26.82], [-0.78, 7.6, 26.81], [-0.78, 7.61, 24.65], [-2.91, 7.9, 24.64], [-2.92, 7.9, 22.59], [-0.78, 7.62, 22.47], [0.92, 5.2, 33.22], [-1.21, 5.5, 33.33], [-1.21, 5.5, 31.13], [0.92, 5.2, 31.14], [0.92, 5.2, 28.98], [-1.2, 5.5, 28.98], [-1.21, 5.5, 26.81], [0.92, 5.19, 26.81], [0.91, 5.19, 24.65], [-1.21, 5.5, 24.64], [-1.22, 5.5, 22.51], [0.91, 5.17, 22.5]], "relaxed_positions_A": [[-2.55, 7.03, 7.21], [-1.28, 6.38, 6.99], [-1.28, 5.41, 8.22], [-2.55, 4.53, 8.24], [2.55, 7.22, 9.56], [-1.28, 6.32, 9.54], [-1.28, 5.42, 10.81], [-2.55, 4.51, 10.81], [-2.55, 7.22, 12.09], [-1.28, 6.32, 12.09], [-1.28, 5.42, 13.36], [-2.55, 4.51, 13.36], [-2.55, 3.61, 14.64], [-1.28, 6.32, 14.64], [-1.28, 5.42, 15.92], [-2.55, 4.51, 15.92], [2.55, 7.21, 17.18], [-1.28, 6.32, 17.19], [-1.28, 5.4, 18.51], [-2.55, 4.53, 18.49], [2.56, 7.05, 19.53], [-1.28, 6.35, 19.75], [2.55, 3.42, 7.21], [3.83, 2.76, 6.99], [-1.28, 9.02, 8.22], [-2.55, 8.14, 8.24], [-2.55, 7.22, 9.56], [-1.28, 9.93, 9.54], [-1.28, 9.03, 10.81], [-2.55, 8.12, 10.81], [2.55, 3.61, 12.09], [-1.28, 9.93, 12.09], [-1.28, 9.03, 13.36], [-2.55, 8.12, 13.36], [-2.55, 7.22, 14.64], [3.83, 2.71, 14.64], [-1.28, 9.03, 15.92], [-2.55, 8.12, 15.92], [-2.55, 7.21, 17.18], [3.83, 2.7, 17.19], [-1.27, 9.02, 18.52], [-2.55, 8.14, 18.5], [-2.55, 7.03, 19.52], [3.84, 2.76, 19.74], [-0.0, 3.42, 7.21], [1.28, 2.76, 6.99], [1.28, 1.8, 8.22], [-0.0, 0.92, 8.24], [0.0, 10.83, 9.56], [1.28, 2.71, 9.54], [1.28, 1.81, 10.81], [0.0, 0.9, 10.81], [0.0, 3.61, 12.09], [1.28, 2.71, 12.09], [1.28, 1.81, 13.36], [0.0, 0.9, 13.36], [5.11, 3.61, 14.64], [1.28, 2.71, 14.64], [1.28, 1.81, 15.92], [0.0, 0.9, 15.92], [-0.0, 10.82, 17.18], [1.28, 2.7, 17.19], [1.27, 1.79, 18.52], [-0.0, 0.92, 18.49], [0.0, 10.66, 19.53], [1.27, 2.76, 19.74], [-0.0, 7.03, 7.21], [1.28, 6.38, 6.99], [1.28, 5.41, 8.22], [-0.0, 4.53, 8.24], [0.0, 3.61, 9.56], [1.28, 6.32, 9.54], [1.28, 5.42, 10.81], [0.0, 4.51, 10.81], [0.0, 7.22, 12.09], [1.28, 6.32, 12.09], [1.28, 5.42, 13.36], [0.0, 4.51, 13.36], [0.0, 3.61, 14.64], [1.28, 6.32, 14.64], [1.28, 5.42, 15.92], [0.0, 4.51, 15.92], [0.0, 3.6, 17.18], [1.28, 6.31, 17.19], [1.28, 5.41, 18.53], [-0.0, 4.53, 18.5], [-0.01, 3.43, 19.53], [1.28, 6.39, 19.74], [-0.0, 10.64, 7.21], [-3.83, 6.38, 6.99], [1.28, 9.02, 8.22], [-0.0, 8.14, 8.24], [0.0, 7.22, 9.56], [-3.83, 6.32, 9.54], [1.28, 9.03, 10.81], [0.0, 8.12, 10.81], [0.0, 10.83, 12.09], [-3.83, 6.32, 12.09], [1.28, 9.03, 13.36], [0.0, 8.12, 13.36], [0.0, 7.22, 14.64], [-3.83, 6.32, 14.64], [1.28, 9.03, 15.92], [0.0, 8.12, 15.92], [0.0, 7.21, 17.18], [-3.83, 6.31, 17.18], [1.28, 9.01, 18.51], [-0.0, 8.14, 18.5], [-0.0, 7.05, 19.56], [-3.83, 6.38, 19.71], [2.55, 7.03, 7.21], [-1.28, 2.76, 6.99], [3.83, 5.41, 8.22], [2.55, 4.53, 8.24], [2.55, 3.61, 9.56], [-1.28, 2.71, 9.54], [3.83, 5.42, 10.81], [2.55, 4.51, 10.81], [2.55, 7.22, 12.09], [-1.28, 2.71, 12.09], [3.83, 5.42, 13.36], [2.55, 4.51, 13.36], [2.55, 3.61, 14.64], [-1.28, 2.71, 14.64], [3.83, 5.42, 15.92], [2.55, 4.51, 15.92], [2.55, 3.6, 17.18], [-1.28, 2.7, 17.18], [3.83, 5.4, 18.51], [2.55, 4.53, 18.5], [2.55, 3.43, 19.55], [-1.28, 2.75, 19.71], [0.07, 1.0, 33.4], [3.05, 4.91, 33.51], [3.05, 4.91, 31.31], [0.07, 1.0, 31.32], [0.07, 1.0, 29.16], [3.05, 4.91, 29.17], [3.05, 4.91, 27.0], [0.07, 1.0, 26.99], [0.07, 0.99, 24.84], [3.05, 4.91, 24.82], [3.05, 4.92, 22.75], [0.07, 0.98, 22.62], [-3.34, 5.81, 33.4], [-0.36, 9.72, 33.51], [-0.36, 9.72, 31.31], [-3.34, 5.81, 31.32], [-3.34, 5.81, 29.16], [-0.36, 9.72, 29.17], [-0.36, 9.72, 26.99], [-3.33, 5.81, 26.99], [-3.34, 5.81, 24.84], [-0.36, 9.72, 24.82], [-0.37, 9.72, 22.7], [-3.33, 5.81, 22.67], [-1.63, 3.4, 33.4], [1.34, 7.31, 33.51], [1.34, 7.31, 31.31], [-1.63, 3.4, 31.32], [-1.63, 3.4, 29.16], [1.35, 7.31, 29.17], [1.35, 7.31, 27.0], [-1.63, 3.4, 26.99], [-1.63, 3.41, 24.84], [1.34, 7.31, 24.82], [1.35, 7.31, 22.73], [-1.64, 3.42, 22.64], [2.62, 2.8, 33.4], [0.49, 3.1, 33.51], [0.49, 3.1, 31.31], [2.62, 2.8, 31.32], [2.62, 2.8, 29.16], [0.5, 3.1, 29.17], [0.5, 3.1, 26.99], [2.62, 2.8, 26.99], [2.63, 2.8, 24.84], [0.49, 3.1, 24.82], [0.51, 3.1, 22.72], [2.62, 2.81, 22.67], [-0.78, 7.61, 33.4], [-2.91, 7.92, 33.51], [-2.91, 7.92, 31.31], [-0.78, 7.61, 31.32], [-0.78, 7.62, 29.16], [-2.91, 7.92, 29.17], [-2.91, 7.92, 27.0], [-0.78, 7.62, 26.98], [-0.78, 7.61, 24.84], [-2.91, 7.91, 24.82], [-2.92, 7.91, 22.77], [-0.78, 7.62, 22.62], [0.92, 5.21, 33.4], [-1.21, 5.51, 33.51], [-1.21, 5.51, 31.31], [0.92, 5.21, 31.32], [0.92, 5.21, 29.16], [-1.21, 5.51, 29.17], [-1.21, 5.51, 26.99], [0.92, 5.21, 26.99], [0.91, 5.21, 24.84], [-1.2, 5.51, 24.81], [-1.21, 5.51, 22.69], [0.92, 5.19, 22.64]], "largest_force_eV_per_A": 0.11}, "notes_on_the_results": {"known_limit": "Against measurements of liquid metals on crystals with a gap, this method's works of separation did worse than predicting no change. They are those of ideal, clean faces, and can be many times the measured ones, above all on diamond, SiC and nitrides. Our DFT code often warns that a k-mesh, which is shifted off Γ, lacks the crystal's symmetry. For 107 bulk crystals with that warning, the HSE06 gaps were within 0.1 eV of VASP's. Its effect on the slabs is untested. "}, "run_times": ["structure search with the learned potential PET-MAD and D3 (204 atoms): 902 s on 16 vCPUs (AMD EPYC).", "r²SCAN+rVV10 potentials and edges of a bulk crystal in our DFT code (2 atoms): 5 s on 16 vCPUs (AMD EPYC).", "HSE06 band edges of a bulk crystal in our DFT code (2 atoms): 6 s on 16 vCPUs (AMD EPYC).", "r²SCAN+rVV10 relaxation of a slab in our DFT code, 4 runs (72 to 204 atoms): 59 to 1,342 s each on 16 vCPUs (AMD EPYC, Intel Xeon).", "r²SCAN+rVV10 single point of a slab in our DFT code, 3 runs (72 to 204 atoms): 88 to 266 s each on 16 vCPUs (AMD EPYC, Intel Xeon)."]}